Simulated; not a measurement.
{"formula": "TiZnAl", "space_group": "Imma", "property": "phonon-limited electrical resistivity", "method": {"name": "An attempt at harmonic phonons and their coupling to the electrons by linear response in r²SCAN, without spin–orbit coupling, and then at the Boltzmann equation, whose result our own script scales to the converged plasma energy", "program": "dft", "known_error": "In our tests it gave 0.35 to 1.6 times the measured resistivities of 37 compounds, and typically 0.85 times."}, "notes": ["Spin fluctuations are left out, and if they are strong here they would add to the resistivity.", "The remaining notes are on the crystal's structure and ground state.", "r²SCAN can give a metal moments that are too large, or that the real one lacks, and can choose the wrong order."], "caution": "Some of these results are doubtful; see the notes after them.", "values": {"resistivity_300K_microohm_cm": null}, "structure": {"cell": {"a": 4.969, "b": 5.154, "c": 7.13}, "sites": [["Ti", "4e", 0, 0.25, 0.6301], ["Zn", "4c", 0.25, 0.25, 0.25], ["Al", "4a", 0, 0, 0]], "relaxed_in": "r²SCAN", "starting_structure": "a guess, made by putting other elements into another crystal's structure, and relaxing or resizing it with learned potentials"}, "ground_state": {"method": "r²SCAN", "program": "dft", "energy_above_hull_meV_per_atom": 18, "magnetic_order": "antiferromagnetic", "kind_of_order_is_decided_in_this_method": false}, "notes_on_the_results": {"notes": ["No value is given. The ground state has moments, which a run in PBEsol didn't keep, and this calculation is of the crystal without them.", "The run's numbers follow all the same. They may be far off.", "The DFT code relaxed the crystal again in r²SCAN, where its volume is 0.6% smaller. Linear response gave its harmonic phonons and their coupling to the electrons, on a mesh that stands for a supercell 12 Å wide. The electrons' smearing of 0.4 eV, with which the phonons were calculated, can hide a weak charge-density wave. For the sums over the Fermi surface, the phonons and their coupling were interpolated onto a much denser mesh.", "By the Boltzmann equation, phonons give a perfect crystal 24.7 μΩ cm at 300 K, as the inverse of its mean conductivity. It is 26.4 along a, 22.5 along b and 25.5 along c.", "Carriers, in r²SCAN: a plasma energy of 3.35 eV, 0.74 states per eV per atom at the Fermi level, and a root mean square speed of 0.30 × 10⁶ m/s. The plasma energy is a root mean square over directions. It is 3.22 along a, 3.54 along b and 3.28 along c.", "Scattering: λ = 0.22, and λ_tr = 0.25 with each collision counted by how much it turns the current. Half of λ_tr comes from phonons under 23.8 meV. The lifetime, by Drude's formula, is 17.7 fs.", "In μΩ cm, the resistivity is 1207 λ_tr over the square of the plasma energy in eV, times 0.92 for how fully 300 K excites the phonons, and times 0.98 for the rest: the current favours the states that scatter least, and the bands change within kT of the Fermi level. With only the temperature and the phonons' excitation changed, as in Ziman's formula, it rises by 0.385% per K at 300 K, and falls to 2.67 μΩ cm at 77 K, where that formula errs high. Half of the resistivity at 77 K comes from phonons under 22.9 meV.", "The mean free path, weighted by the current, is 5.96 nm. A square wire 8 nm wide along b, the best of three directions at right angles, would have 35.8 μΩ cm, if its walls scatter every electron diffusely. Wires in other directions may differ: in our two tests on cubic metals, they gave up to 7% more in NiAl, and about twice as much in ReO₃.", "By Drude's formula, the resistivity is scaled from the plasma energy on the Fermi surface's mesh to the converged one. The mean free path isn't scaled, and its change with the mesh isn't given. With an eighth of the points on the mesh for the Fermi surface, the resistivity comes out 2% lower, and changes by up to 2% along single directions, and the wire's differs by 1%. The full mesh's density of states is within 3% of the converged one. The phonons' own mesh wasn't refined. At q = (0, 0.5, 0.5) and q = (0.5, 0, 0.5) in the reciprocal axes of the cell that is given, where a distortion would double the primitive cell, the phonons are merely interpolated, so an instability there could be missed.", "The remaining notes are on the crystal's structure and ground state.", "The magnetic order is undecided, since the lowest states are too close to rank with confidence.", "In its magnetic order, a distortion strains the crystal by up to 0.5% and shifts atoms by up to 0.02 Å, which is averaged out in the structure that is given."]}, "run_times": {"this_property": ["r²SCAN single point, 2 runs (6 atoms): 3 s (5×5×5 k-mesh) and 14 s (10×10×10 k-mesh) on 4 vCPUs.", "r²SCAN relaxation (6 atoms, 432 k-points, 5 steps): 14 s on 4 vCPUs (Intel Xeon).", "r²SCAN DFPT electron–phonon coupling with its ground state, Boltzmann resistivity and Eliashberg equations (6 atoms, 432 k-points, 16-point q-mesh, 8,192-point fine k- and q-mesh): 20 min on 60 vCPUs (Intel Xeon).", "Together these used 20 vCPU-hours."]}}